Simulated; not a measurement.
{"material": "Pnma Ru₂Si(100) on Cmcm MgTi₂O₅(001)", "family": "metals on semiconductors and insulators", "design": {"substrate": "MgTi2O5", "film": "Ru2Si", "fit": 1}, "method": "One abrupt interface between two stoichiometric slabs in vacuum, at 0 K, with the film strained to the substrate. Indices are on the axes of each space group's standard setting. Each crystal was relaxed beforehand in r²SCAN+rVV10 in VASP. The learned potential PET-MAD ranked its faces and endings, and with D3 chose the arrangement, and but for magnetic metals and some other magnets set the film's thinning and inner displacements and each slab's far face, which DFT holds as they are. r²SCAN+rVV10 in our DFT code (PAW, 480 eV, dipole correction) relaxed up to 6 Å on each side of the interface, and the same atoms of each slab alone, for up to three pairs of endings. The values are those of the pair with the highest work of separation less the cost of its two cuts, which is the potential's less what the bare slabs gain in DFT. Band edges are those of the unstrained bulk crystals in HSE06, plus any spin–orbit shift from r²SCAN in VASP, lined up by the atoms' potentials in each slab's middle, and followed to the interface along any field there.", "check_against_measurements": {"summary": "The barriers were compared with published measurements on 249 pairs, whatever face was measured and with a pair's two barriers related by its measured gap, and were 0.45 eV off for electrons and 0.53 for holes (root mean square), with the largest misses on wide gaps. Their differences between two substrates under one metal beat predicting none, though for electrons only narrowly without the gaps of over 5 eV, but those between two metals on one substrate didn't: they were 0.44 eV off against 0.38, though 70% of those measured at 0.2 eV or more had the right sign. The works were compared with those of 62 pairs, mostly from liquid drops on ceramics or glass and then raised by 28% (the median by which the solid metals' calculated surface energies exceed their liquids' measured surface tensions), and were 0.76 J/m² too high on average, most of all on nitrides, SiC and diamond, and their differences were worse than predicting none (1.04 against 0.54 J/m²). The dipole is unchecked. Where two metals' barriers were calculated to differ by 0.65 eV or more, the measured difference was typically a third of that, so a ranking of metals is the calculation's, and may not hold in real contacts. The 25 electron barriers that were calculated at 0.6 eV or less, with 1.5 eV or more for holes, were 0.5 eV too low on average. About a fifth of the library was added after this comparison: most of its magnets, ordered alloys and semimetals, every crystal of over 24 atoms, and those with Pr, Nd or a noble gas. Eleven electron barriers with those metals, seven of them Cr's, were then 0.77 eV off, or 0.43 without Cr on BN, which was 2.2 eV too low. Three more were stopped unfinished.", "properties": {"electron barrier": {"bar": "missed, with an error in a change of substrate of 0.63 eV, against a bar of 0.40 and 1.31 for predicting no change", "least_change_taken_as_resolved": "0.65 eV"}, "hole barrier": {"bar": "missed, with an error in a change of substrate of 0.80 eV, against a bar of 0.40 and 1.71 for predicting no change", "least_change_taken_as_resolved": "0.8 eV"}}, "failed": {"a barrier's change between two metals on one substrate": "an error of 0.44 eV, against a bar of 0.40 and 0.38 for predicting no change", "work of separation": "an error in a change of 1.04 J/m², against a bar of 0.45 and 0.54 for predicting no change"}}, "known_limit": "Against measurements of liquid metals on crystals with a gap, this method's works of separation did worse than predicting no change. They are those of ideal, clean faces, and can be many times the measured ones, above all on diamond, SiC and nitrides. Our DFT code often warns that a k-mesh, which is shifted off Γ, lacks the crystal's symmetry. For 107 bulk crystals with that warning, the HSE06 gaps were within 0.1 eV of VASP's. Its effect on the slabs is untested.", "warnings": ["Nothing tests how far the two crystals would react in time, or whether this interface could be grown. Other faces, endings or oxygen contents can give very different values."], "substrate": {"formula": "MgTi2O5", "space_group": "Cmcm", "lattice_lengths_A": [3.732, 9.705, 9.969], "face": "(001)", "cells_in_the_ending": 1, "outer_planes_before_relaxing": "O, TiO at 0.5 Å, TiO at 1.8 Å, O at 2.3 Å", "on_the_relaxed_bare_face": "each element's outermost atom lies at a depth of 0.0 Å for O, 0.7 Å for Ti and 3.6 Å for Mg", "hse06_gap_eV": 4.45, "r2scan_rvv10_gap_without_spin_orbit_coupling_eV": 3.23, "spin_orbit_coupling_included": false, "bare_ionisation_energy_eV": 8.08, "bare_electron_affinity_eV": 3.63}, "film": {"formula": "Ru2Si", "space_group": "Pnma", "lattice_lengths_A": [5.26, 4.004, 7.383], "face": "(100)", "cells_in_the_ending": 1, "outer_planes_before_relaxing": "Ru₂, RuSi at 1.0 Å, RuSi at 1.7 Å, Ru₂ at 2.7 Å", "on_the_relaxed_bare_face": "each element's outermost atom lies at a depth of 0.0 Å for Ru and 0.5 Å for Si", "note": "The lattice lengths are the unstrained crystal's, and the bare levels the strained film's.", "bare_work_function_eV": 4.42}, "fit": "3 cells of Ru₂Si(100) on 5 of MgTi₂O₅(001), with [001] along [310], in 90.5 Å² and 250 atoms; the film is strained by +4.2% and −2.0% in the plane and −0.8% along its normal", "values": {"electron_barrier_eV": 0.85, "hole_barrier_eV": 3.6, "work_of_separation_J_per_m2": 1.81, "shortest_distance_across_A": 1.91, "interface_dipole_eV": -0.06}, "standard_errors": {}, "definitions": {"electron_barrier_eV": "The substrate's conduction edge less the Fermi level.", "hole_barrier_eV": "The Fermi level less the substrate's valence edge.", "work_of_separation_J_per_m2": "The energy to part the interface into two relaxed slabs, with the film still strained.", "shortest_distance_across_A": "The shortest distance between an atom of the substrate and one of the film.", "interface_dipole_eV": "How far joining raises the film's levels against the substrate's, from where a common vacuum level puts them."}, "search": ["the learned potential PET-MAD, with D3's dispersion, relaxed 96 placings of 6 pairs of endings, and has a work of separation of 2.03 J/m² for this one", "MgTi₂O₅ ends, before relaxing and in one cell of its face, in O, TiO at 0.5 Å, TiO at 1.8 Å, O at 2.3 Å", "Ru₂Si ends, before relaxing and in one cell of its face, in Ru₂, RuSi at 1.0 Å, RuSi at 1.7 Å, Ru₂ at 2.7 Å"], "other_endings": ["in the same DFT with MgTi₂O₅ ending in MgO, O at 1.4 Å, TiO at 1.8 Å, which ranks 0.28 J/m² behind: electron barrier 0.89 eV, hole barrier 3.56 eV, dipole +1.74 eV and work of separation 1.53 J/m², with a bare ionisation energy of 6.24 eV for MgTi₂O₅ and Ru–O nearest across (its joined cell's furthest atom, of Ru, moved 1.04 Å)", "in the same DFT with Ru₂Si ending in Ru, RuSi at 0.9 Å, RuSi at 1.6 Å, Ru₂ at 2.6 Å (the cut goes through a plane of Ru₂, and leaves it partly filled, with Ru), which ranks 0.34 J/m² behind: electron barrier 0.99 eV, hole barrier 3.46 eV, dipole −0.09 eV and work of separation 1.49 J/m², with a bare work function of 4.53 eV for Ru₂Si and Ru–O nearest across (its joined cell's furthest atom, of Ru, moved 0.76 Å)"], "bonding": "shortest distance across 1.91 Å (Ru–O, the film's atom first); contacts within 1.17 times their covalent radii and 0.7 Å of both atoms' shortest: Ru–O 9.9 per nm² at 1.91–2.28 Å, Ru–Ti 3.3 per nm² at 2.64–2.87 Å", "structure": {"cell_A": [[5.597, 4.853, 0.0], [-7.463, 9.705, 0.0], [0.0, 0.0, 46.08]], "symbols": "Mg O O Ti O O Ti O Mg O O Ti O O Ti O Mg O O Ti O O Ti O Mg O O Ti O O Ti O Mg O O Ti O O Ti O Mg O O Ti O O Ti O Mg O O Ti O O Ti O Mg O O Ti O O Ti O Mg O O Ti O O Ti O Mg O O Ti O O Ti O Mg O O Ti O O Ti O Mg O O Ti O O Ti O Mg O O Ti O O Ti O Mg O O Ti O O Ti O Mg O O Ti O O Ti O Mg O O Ti O O Ti O Mg O O Ti O O Ti O Mg O O Ti O O Ti O Mg O O Ti O O Ti O Mg O O Ti O O Ti O Ru Si Si Ru Ru Ru Ru Si Si Ru Ru Ru Ru Si Si Ru Ru Ru Ru Si Si Ru Ru Ru Ru Si Si Ru Ru Ru Ru Si Si Ru Ru Ru Ru Si Si Ru Ru Ru Ru Si Si Ru Ru Ru Ru Si Si Ru Ru Ru Ru Si Si Ru Ru Ru Ru Si Si Ru Ru Ru Ru Si Si Ru Ru Ru Ru Si Si Ru Ru Ru Ru Si Si Ru Ru Ru Ru Si Si Ru Ru Ru", "substrate_atoms": 160, "positions_from_the_learned_potential_A": [[-0.0, 11.73, 7.18], [-1.86, 12.33, 7.05], [-0.0, 10.14, 8.27], [-1.87, 13.24, 8.75], [-5.6, 7.93, 8.9], [-1.87, 11.48, 10.08], [0.0, 10.97, 10.15], [-1.87, 14.1, 10.59], [-1.87, 12.65, 11.95], [0.0, 11.82, 11.95], [-1.87, 14.1, 13.31], [0.0, 11.0, 13.78], [-1.87, 11.51, 13.82], [-5.6, 7.9, 15.07], [-1.87, 13.26, 15.11], [-0.0, 10.16, 15.58], [-0.0, 11.61, 16.94], [-1.87, 12.44, 16.94], [-0.0, 10.16, 18.3], [-1.87, 13.26, 18.76], [-5.6, 7.9, 18.81], [-1.87, 11.51, 20.05], [0.0, 11.0, 20.1], [-1.87, 14.1, 20.56], [-1.86, 12.65, 21.91], [0.02, 11.83, 21.96], [-1.84, 14.06, 23.33], [0.0, 11.02, 23.77], [-1.89, 11.51, 23.82], [-5.7, 7.94, 25.25], [-1.95, 13.23, 25.05], [0.1, 10.3, 25.59], [1.87, 6.88, 7.18], [0.0, 7.48, 7.05], [1.86, 5.29, 8.27], [-0.0, 8.39, 8.75], [1.86, 7.93, 8.9], [-0.0, 6.63, 10.08], [1.87, 6.12, 10.15], [0.0, 9.25, 10.59], [0.0, 7.8, 11.95], [1.87, 6.97, 11.95], [-0.0, 9.25, 13.31], [1.87, 6.15, 13.78], [-0.0, 6.66, 13.82], [1.87, 7.9, 15.07], [-0.0, 8.41, 15.11], [1.87, 5.31, 15.58], [1.87, 6.76, 16.94], [-0.0, 7.59, 16.94], [1.87, 5.31, 18.3], [-0.0, 8.41, 18.76], [1.87, 7.9, 18.81], [-0.0, 6.66, 20.05], [1.87, 6.15, 20.1], [-0.0, 9.25, 20.56], [-0.01, 7.84, 21.95], [1.86, 7.01, 21.91], [-0.01, 9.3, 23.36], [1.88, 6.12, 23.67], [0.05, 6.74, 23.8], [1.93, 7.99, 25.23], [0.1, 8.48, 25.2], [1.66, 5.29, 25.35], [-1.87, 6.88, 7.18], [-3.73, 7.48, 7.05], [-1.87, 5.29, 8.27], [-3.73, 8.39, 8.75], [-1.87, 7.93, 8.9], [-3.73, 6.63, 10.08], [-1.86, 6.12, 10.15], [-3.73, 9.25, 10.59], [-3.73, 7.8, 11.95], [-1.87, 6.97, 11.95], [-3.73, 9.25, 13.31], [-1.87, 6.15, 13.78], [-3.73, 6.66, 13.82], [-1.87, 7.9, 15.07], [-3.73, 8.41, 15.11], [-1.87, 5.31, 15.58], [-1.87, 6.76, 16.94], [-3.73, 7.59, 16.94], [-1.87, 5.31, 18.3], [-3.73, 8.41, 18.76], [-1.87, 7.9, 18.81], [-3.73, 6.66, 20.05], [-1.87, 6.15, 20.1], [-3.73, 9.25, 20.56], [-3.72, 7.79, 21.92], [-1.87, 6.97, 21.98], [-3.76, 9.19, 23.31], [-1.82, 6.2, 23.81], [-3.73, 6.68, 23.94], [-1.83, 7.94, 25.03], [-3.74, 8.32, 25.26], [-1.57, 5.32, 25.61], [-3.73, 11.73, 7.18], [1.87, 2.63, 7.05], [-3.73, 10.14, 8.27], [1.86, 3.54, 8.75], [-3.73, 12.78, 8.9], [1.87, 1.78, 10.08], [-3.73, 10.97, 10.15], [1.87, 4.4, 10.59], [1.87, 2.95, 11.95], [-3.73, 11.82, 11.95], [1.87, 4.4, 13.31], [-3.73, 11.0, 13.78], [1.87, 1.81, 13.82], [-3.73, 12.75, 15.07], [1.87, 3.56, 15.11], [-3.73, 10.16, 15.58], [-3.73, 11.61, 16.94], [1.87, 2.74, 16.94], [-3.73, 10.16, 18.3], [1.87, 3.56, 18.76], [-3.73, 12.75, 18.81], [1.87, 1.81, 20.05], [-3.73, 11.0, 20.1], [1.87, 4.4, 20.56], [1.87, 2.92, 21.88], [-3.72, 11.82, 21.92], [2.01, 4.35, 23.23], [-3.74, 10.91, 23.68], [1.87, 1.77, 23.77], [-3.77, 12.64, 25.27], [1.86, 3.49, 25.0], [-3.81, 10.16, 25.48], [-0.0, 2.02, 7.18], [-1.86, 2.63, 7.05], [-0.0, 0.44, 8.27], [-1.87, 3.54, 8.75], [-0.0, 3.07, 8.9], [3.73, 6.63, 10.08], [0.0, 1.26, 10.15], [-1.87, 4.4, 10.59], [-1.87, 2.95, 11.95], [0.0, 2.12, 11.95], [-1.87, 4.4, 13.31], [0.0, 1.29, 13.78], [3.73, 6.66, 13.82], [-0.0, 3.04, 15.07], [-1.87, 3.56, 15.11], [-0.0, 0.46, 15.58], [-0.0, 1.91, 16.94], [-1.87, 2.74, 16.94], [-0.0, 0.46, 18.3], [-1.87, 3.56, 18.76], [-0.0, 3.04, 18.81], [3.73, 6.66, 20.05], [0.0, 1.29, 20.1], [-1.87, 4.4, 20.56], [-1.87, 3.0, 21.95], [-0.01, 2.12, 21.96], [-1.92, 4.45, 23.36], [-0.02, 1.3, 23.77], [3.71, 6.71, 23.8], [0.05, 2.96, 25.0], [-1.74, 3.56, 25.13], [-0.28, 0.43, 25.53], [-2.23, 12.66, 39.03], [-6.04, 9.38, 38.72], [-1.86, 10.27, 38.38], [-3.77, 8.6, 38.05], [-0.11, 11.8, 37.55], [-3.93, 11.14, 37.42], [-5.83, 9.49, 36.39], [-2.16, 12.69, 36.54], [-3.61, 8.73, 35.72], [-1.73, 10.39, 35.77], [-5.38, 7.24, 34.92], [-4.19, 10.92, 34.77], [-2.24, 12.65, 34.0], [-5.96, 9.44, 33.83], [-1.92, 10.25, 33.3], [-3.8, 8.6, 33.13], [-0.19, 11.73, 32.33], [-3.77, 11.29, 32.17], [-5.78, 9.54, 31.39], [-2.03, 12.77, 31.14], [-3.62, 8.71, 30.7], [-1.73, 10.35, 30.48], [-5.22, 7.12, 29.7], [-4.19, 10.91, 29.58], [-2.06, 12.74, 28.71], [-6.04, 9.64, 28.34], [-1.87, 10.36, 28.1], [-3.88, 8.74, 28.03], [0.01, 11.69, 27.05], [-3.76, 11.35, 27.02], [0.26, 9.43, 39.03], [-3.55, 6.14, 38.72], [0.62, 7.03, 38.38], [-1.28, 5.37, 38.05], [2.38, 8.57, 37.55], [-1.44, 7.9, 37.42], [-3.34, 6.25, 36.39], [0.32, 9.46, 36.54], [-1.12, 5.49, 35.72], [0.76, 7.15, 35.77], [-2.89, 4.0, 34.92], [-1.7, 7.68, 34.77], [0.25, 9.41, 34.0], [-3.48, 6.21, 33.83], [0.57, 7.02, 33.3], [-1.31, 5.37, 33.13], [2.3, 8.5, 32.33], [-1.33, 8.13, 32.16], [-3.31, 6.32, 31.48], [0.47, 9.6, 31.08], [-1.2, 5.46, 30.72], [0.65, 7.17, 30.61], [-2.9, 4.07, 29.69], [-1.82, 7.54, 29.55], [0.21, 9.33, 28.65], [-3.56, 6.13, 28.22], [0.36, 6.96, 28.23], [-1.41, 5.33, 27.64], [2.48, 7.87, 27.28], [-1.6, 7.98, 27.06], [2.74, 6.19, 39.03], [-1.07, 2.91, 38.72], [3.11, 3.8, 38.38], [1.21, 2.13, 38.05], [4.87, 5.33, 37.55], [1.05, 4.67, 37.42], [-0.86, 3.02, 36.39], [2.81, 6.22, 36.54], [1.36, 2.26, 35.72], [3.24, 3.92, 35.77], [-0.4, 0.77, 34.92], [0.79, 4.45, 34.77], [2.73, 6.18, 34.0], [-0.99, 2.97, 33.83], [3.05, 3.78, 33.3], [1.18, 2.13, 33.13], [4.78, 5.26, 32.33], [1.12, 4.77, 32.19], [-0.85, 3.06, 31.36], [2.82, 6.29, 31.55], [1.38, 2.29, 30.71], [3.22, 3.87, 30.57], [-0.31, 0.84, 29.78], [0.68, 4.61, 29.57], [2.81, 6.27, 29.25], [-0.96, 3.04, 28.45], [3.29, 3.86, 28.21], [1.35, 2.38, 28.12], [4.53, 5.73, 27.34], [1.68, 5.21, 27.27]], "relaxed_positions_A": [[-0.0, 11.73, 7.18], [-1.86, 12.33, 7.05], [-0.0, 10.14, 8.27], [-1.87, 13.24, 8.75], [-5.6, 7.93, 8.9], [-1.87, 11.48, 10.08], [0.0, 10.97, 10.15], [-1.87, 14.1, 10.59], [-1.87, 12.65, 11.95], [0.0, 11.82, 11.95], [-1.87, 14.1, 13.31], [0.0, 11.0, 13.78], [-1.87, 11.51, 13.82], [-5.6, 7.9, 15.07], [-1.87, 13.26, 15.11], [0.0, 10.16, 15.58], [0.0, 11.61, 16.94], [-1.87, 12.44, 16.94], [0.0, 10.16, 18.3], [-1.87, 13.26, 18.76], [-5.6, 7.9, 18.81], [-1.87, 11.51, 20.05], [0.0, 11.0, 20.1], [-1.87, 14.1, 20.56], [-1.85, 12.64, 21.91], [0.02, 11.8, 21.94], [-1.82, 14.07, 23.3], [-0.0, 10.99, 23.79], [-1.88, 11.52, 23.81], [-5.69, 7.92, 25.3], [-1.93, 13.25, 25.02], [0.02, 10.24, 25.58], [1.87, 6.88, 7.18], [0.0, 7.48, 7.05], [1.86, 5.29, 8.27], [-0.0, 8.39, 8.75], [1.86, 7.93, 8.9], [-0.0, 6.63, 10.08], [1.87, 6.12, 10.15], [0.0, 9.25, 10.59], [0.0, 7.8, 11.95], [1.87, 6.97, 11.95], [0.0, 9.25, 13.31], [1.87, 6.15, 13.78], [0.0, 6.66, 13.82], [1.87, 7.9, 15.07], [0.0, 8.41, 15.11], [1.87, 5.31, 15.58], [1.87, 6.76, 16.94], [0.0, 7.59, 16.94], [1.87, 5.31, 18.3], [0.0, 8.41, 18.76], [1.87, 7.9, 18.81], [0.0, 6.66, 20.05], [1.87, 6.15, 20.1], [0.0, 9.25, 20.56], [-0.02, 7.82, 21.95], [1.85, 7.0, 21.89], [-0.02, 9.28, 23.34], [1.88, 6.12, 23.66], [0.03, 6.74, 23.79], [1.93, 8.02, 25.22], [0.07, 8.43, 25.17], [1.66, 5.33, 25.34], [-1.87, 6.88, 7.18], [-3.73, 7.48, 7.05], [-1.87, 5.29, 8.27], [-3.73, 8.39, 8.75], [-1.87, 7.93, 8.9], [-3.73, 6.63, 10.08], [-1.86, 6.12, 10.15], [-3.73, 9.25, 10.59], [-3.73, 7.8, 11.95], [-1.87, 6.97, 11.95], [-3.73, 9.25, 13.31], [-1.87, 6.15, 13.78], [-3.73, 6.66, 13.82], [-1.87, 7.9, 15.07], [-3.73, 8.41, 15.11], [-1.87, 5.31, 15.58], [-1.87, 6.76, 16.94], [-3.73, 7.59, 16.94], [-1.87, 5.31, 18.3], [-3.73, 8.41, 18.76], [-1.87, 7.9, 18.81], [-3.73, 6.66, 20.05], [-1.87, 6.15, 20.1], [-3.73, 9.25, 20.56], [-3.73, 7.78, 21.93], [-1.88, 6.95, 21.96], [-3.76, 9.19, 23.3], [-1.84, 6.18, 23.83], [-3.74, 6.68, 23.94], [-1.87, 7.94, 25.09], [-3.77, 8.35, 25.22], [-1.55, 5.32, 25.57], [-3.73, 11.73, 7.18], [1.87, 2.63, 7.05], [-3.73, 10.14, 8.27], [1.86, 3.54, 8.75], [-3.73, 12.78, 8.9], [1.87, 1.78, 10.08], [-3.73, 10.97, 10.15], [1.87, 4.4, 10.59], [1.87, 2.95, 11.95], [-3.73, 11.82, 11.95], [1.87, 4.4, 13.31], [-3.73, 11.0, 13.78], [1.87, 1.81, 13.82], [-3.73, 12.75, 15.07], [1.87, 3.56, 15.11], [-3.73, 10.16, 15.58], [-3.73, 11.61, 16.94], [1.87, 2.74, 16.94], [-3.73, 10.16, 18.3], [1.87, 3.56, 18.76], [-3.73, 12.75, 18.81], [1.87, 1.81, 20.05], [-3.73, 11.0, 20.1], [1.87, 4.4, 20.56], [1.88, 2.91, 21.88], [-3.71, 11.8, 21.9], [2.02, 4.37, 23.21], [-3.73, 10.91, 23.7], [1.88, 1.78, 23.75], [-3.75, 12.68, 25.24], [1.87, 3.51, 24.98], [-3.82, 10.18, 25.48], [-0.0, 2.02, 7.18], [-1.86, 2.63, 7.05], [-0.0, 0.44, 8.27], [-1.87, 3.54, 8.75], [-0.0, 3.07, 8.9], [3.73, 6.63, 10.08], [0.0, 1.26, 10.15], [-1.87, 4.4, 10.59], [-1.87, 2.95, 11.95], [0.0, 2.12, 11.95], [-1.87, 4.4, 13.31], [0.0, 1.29, 13.78], [3.73, 6.66, 13.82], [0.0, 3.04, 15.07], [-1.87, 3.56, 15.11], [0.0, 0.46, 15.58], [0.0, 1.91, 16.94], [-1.87, 2.74, 16.94], [0.0, 0.46, 18.3], [-1.87, 3.56, 18.76], [0.0, 3.04, 18.81], [3.73, 6.66, 20.05], [0.0, 1.29, 20.1], [-1.87, 4.4, 20.56], [-1.88, 2.98, 21.94], [-0.01, 2.12, 21.92], [-1.97, 4.45, 23.33], [-0.0, 1.32, 23.75], [3.71, 6.7, 23.77], [0.05, 3.01, 24.93], [-1.76, 3.55, 25.08], [-0.2, 0.47, 25.48], [-2.23, 12.62, 39.1], [-6.03, 9.33, 38.8], [-1.86, 10.23, 38.45], [-3.76, 8.56, 38.13], [-0.1, 11.76, 37.62], [-3.92, 11.09, 37.49], [-5.83, 9.45, 36.46], [-2.16, 12.65, 36.61], [-3.6, 8.69, 35.79], [-1.73, 10.34, 35.84], [-5.37, 7.19, 34.99], [-4.18, 10.88, 34.84], [-2.24, 12.61, 34.07], [-5.96, 9.4, 33.9], [-1.92, 10.21, 33.37], [-3.79, 8.56, 33.21], [-0.19, 11.69, 32.4], [-3.81, 11.24, 32.24], [-5.79, 9.43, 31.4], [-2.11, 12.72, 31.29], [-3.58, 8.68, 30.74], [-1.7, 10.33, 30.58], [-5.13, 7.04, 29.74], [-4.14, 10.81, 29.63], [-1.97, 12.78, 28.87], [-6.07, 9.74, 28.29], [-1.85, 10.4, 28.18], [-3.9, 8.67, 28.07], [0.07, 11.61, 27.12], [-3.7, 11.32, 27.07], [0.26, 9.39, 39.1], [-3.55, 6.1, 38.8], [0.63, 6.99, 38.45], [-1.27, 5.33, 38.13], [2.39, 8.53, 37.62], [-1.43, 7.86, 37.49], [-3.34, 6.21, 36.46], [0.33, 9.41, 36.61], [-1.12, 5.45, 35.79], [0.76, 7.11, 35.84], [-2.88, 3.96, 34.99], [-1.69, 7.64, 34.84], [0.25, 9.37, 34.07], [-3.47, 6.17, 33.9], [0.57, 6.97, 33.37], [-1.31, 5.33, 33.21], [2.3, 8.45, 32.4], [-1.33, 8.08, 32.23], [-3.3, 6.28, 31.54], [0.47, 9.55, 31.19], [-1.19, 5.41, 30.82], [0.7, 7.16, 30.68], [-2.89, 4.05, 29.72], [-1.8, 7.43, 29.63], [0.16, 9.25, 28.75], [-3.55, 5.96, 28.19], [0.4, 6.89, 28.26], [-1.39, 5.31, 27.62], [2.45, 7.91, 27.28], [-1.64, 7.96, 27.15], [2.75, 6.15, 39.1], [-1.06, 2.86, 38.8], [3.12, 3.76, 38.45], [1.22, 2.09, 38.13], [4.87, 5.29, 37.62], [1.06, 4.62, 37.49], [-0.85, 2.98, 36.46], [2.82, 6.18, 36.61], [1.37, 2.22, 35.79], [3.25, 3.87, 35.84], [-0.39, 0.72, 34.99], [0.79, 4.41, 34.84], [2.74, 6.14, 34.07], [-0.98, 2.93, 33.9], [3.06, 3.74, 33.37], [1.18, 2.09, 33.21], [4.79, 5.22, 32.4], [1.12, 4.74, 32.25], [-0.83, 3.04, 31.43], [2.85, 6.21, 31.55], [1.41, 2.23, 30.8], [3.18, 3.81, 30.55], [-0.34, 0.88, 29.85], [0.66, 4.67, 29.59], [2.81, 6.24, 29.21], [-0.97, 3.0, 28.49], [3.39, 3.86, 28.18], [1.41, 2.44, 28.34], [4.69, 5.66, 27.35], [1.72, 5.15, 27.24]], "largest_force_eV_per_A": 0.053}, "run_times": ["structure search with the learned potential PET-MAD and D3 (250 atoms): 684 s on 16 vCPUs (Intel Xeon).", "r²SCAN+rVV10 potentials and edges of a bulk crystal in our DFT code (16 atoms): 15 s on 16 vCPUs (Intel Xeon).", "HSE06 band edges of a bulk crystal in our DFT code (16 atoms): 21 s on 16 vCPUs (Intel Xeon).", "r²SCAN+rVV10 relaxation of a slab in our DFT code, 7 runs (90 to 250 atoms): 91 to 1,715 s each on 16 vCPUs (AMD EPYC, Intel Xeon).", "r²SCAN+rVV10 single point of a slab in our DFT code, 3 runs (250 atoms): 293 to 497 s each on 60 vCPUs (AMD EPYC, Intel Xeon).", "r²SCAN+rVV10 single point of a slab in our DFT code, 4 runs (90 to 160 atoms): 135 to 313 s each on 16 vCPUs (AMD EPYC, Intel Xeon)."]}